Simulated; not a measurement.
{"formula": "Sr2GeTe4", "space_group": "P2_1/m", "property": "band gap", "method": {"name": "HSE06, without phonons or spin–orbit coupling, but for the values that name the coupling", "program": "dft", "known_error": "In our tests on 27 semiconductors to which it gave under 1 eV, HSE06 missed the measured gap by 0.2 eV on average."}, "notes": ["HSE06's band edges were sought on its k-mesh, at points where the ground state's bands lie at or near their edges, and where its own levels pointed to a narrower gap. So a place that symmetry doesn't fix is usually taken from those bands, and is only rough.", "The change that spin–orbit coupling makes to the gap is from HSE06 made self-consistent with it.", "In our tests on 16 gaps under 4 eV, HSE06 with the coupling was 0.2 eV narrower than measured on average, and it can be 1 eV narrower in an ionic crystal.", "Coordinates of k are in the reciprocal axes of the conventional cell."], "values": {"band_gap_eV": 0.84, "gap_type": "indirect", "valence_top_at": "Γ", "conduction_bottom_at": "zone-boundary point k = (0.5, 0, 0)", "least_direct_gap_eV": 1.03, "least_direct_gap_at": "near k = (0.06, 0, 0.03)", "band_gap_with_spin_orbit_eV": 0.72, "least_direct_gap_with_spin_orbit_eV": 0.9}, "structure": {"cell": {"a": 7.56, "b": 7.584, "c": 8.889, "beta": 107.17}, "sites": [["Sr", "2e", 0.2446, 0.25, 0.0644], ["Sr", "2e", 0.235, 0.25, 0.5556], ["Ge", "2e", 0.769, 0.25, 0.1909], ["Te", "2e", 0.5938, 0.25, 0.4004], ["Te", "2e", 0.5863, 0.25, 0.8956], ["Te", "4f", 0, 0.0083, 0.7506]], "relaxed_in": "r²SCAN+rVV10", "starting_structure": "a guess, made by putting other elements into a known structure and scaling its cell"}, "ground_state": {"method": "r²SCAN+rVV10", "program": "dft", "energy_above_hull_meV_per_atom": 73, "band_gap_eV": 0.5, "band_gap_with_spin_orbit_eV": 0.4, "magnetic_order": "none"}, "notes_on_the_results": {"notes": ["The remaining notes are on the crystal's structure and ground state.", "Another structure of this formula, one built by analogy with a form of Sr₂GeSe₄, in space group Ama2, lies 39 meV per atom below the crystal."]}, "run_times": {"this_property": ["HSE06 single point with band energies (14 atoms, 30 k-points, bands at 4 k-points): 26 s on 32 vCPUs (AMD EPYC).", "HSE06 single point with band energies (14 atoms, 12 k-points, bands at 2 k-points): 19 s on 16 vCPUs (AMD EPYC).", "HSE06+SOC single point with band energies (14 atoms, 12 k-points, bands at 2 k-points): 77 s on 32 vCPUs (AMD EPYC).", "Together these used 60 vCPU-minutes."]}}